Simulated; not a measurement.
{"material": "P2₁/c ZrO₂(11-1) on Fm-3m K₂PdCl₆(100)", "family": "junctions of semiconductors and insulators", "design": {"substrate": "K2PdCl6", "film": "ZrO2", "fit": 1}, "method": "One abrupt interface between two stoichiometric slabs in vacuum, at 0 K, with the film strained to the substrate. Indices are on the axes of each space group's standard setting. Each crystal was relaxed beforehand in r²SCAN+rVV10 in VASP. The learned potential PET-MAD ranked its faces and endings, and with D3 chose the arrangement, and but for magnetic metals and some other magnets set the film's thinning and inner displacements and each slab's far face, which DFT holds as they are. r²SCAN+rVV10 in our DFT code (PAW, 480 eV, dipole correction) relaxed up to 6 Å on each side of the interface, and the same atoms of each slab alone, for up to three pairs of endings. The values are those of the pair with the highest work of separation less the cost of its two cuts, which is the potential's less what the bare slabs gain in DFT. Band edges are those of the unstrained bulk crystals in HSE06, plus any spin–orbit shift from r²SCAN in VASP, lined up by the atoms' potentials in each slab's middle, and followed to the interface along any field there.", "check_against_measurements": {"summary": "The valence offsets were compared with published measurements on 103 pairs, whatever face was measured, and the conduction offsets on 40, many of them derived from measured gaps. They were 0.91 and 0.93 eV off (root mean square). Half of the valence offsets were within 0.38 eV, but 19 missed by over 1 eV, and the worst by 3.9 eV. Sorted afterwards, those with a face that is said to be made neutral by a partly filled plane, or with a warning of a field, did no better than predicting no change, and those with a gap of over 6 eV were about 1.2 eV off. The work and the dipole are unchecked. About a fifth of the library was added after this comparison: most of its magnets, ordered alloys and semimetals, every crystal of over 24 atoms, and those with Pr, Nd or a noble gas.", "properties": {"valence offset": {"bar": "missed, with a mean error in a change of 0.92 eV, against a bar of 0.35 and 1.76 for predicting no change", "least_change_taken_as_resolved": "0.95 eV"}, "conduction offset": {"bar": "missed, with a mean error in a change of 0.70 eV, against a bar of 0.35 and 1.42 for predicting no change", "least_change_taken_as_resolved": "0.95 eV"}}}, "known_limit": "Our DFT code often warns that a k-mesh, which is shifted off Γ, lacks the crystal's symmetry. For 107 bulk crystals with that warning, the HSE06 gaps were within 0.1 eV of VASP's. Its effect on the slabs is untested.", "warnings": ["Nothing tests how far the two crystals would react in time, or whether this interface could be grown. Other faces, endings or oxygen contents can give very different values."], "caution": "Some of these results are doubtful; see the notes after them.", "substrate": {"formula": "K2PdCl6", "space_group": "Fm-3m", "lattice_lengths_A": [9.62, 9.62, 9.62], "face": "(100)", "cells_in_the_ending": 1, "outer_planes_before_relaxing": "KCl, PdCl₄ at 2.4 Å (the cut goes through a plane of K₂Cl₂, and leaves it partly filled, with KCl)", "on_the_relaxed_bare_face": "each element's outermost atom lies at a depth of 0.0 Å for Cl, 0.4 Å for K and 2.3 Å for Pd", "hse06_gap_eV": 2.14, "r2scan_rvv10_gap_without_spin_orbit_coupling_eV": 1.23, "spin_orbit_coupling_included": true, "bare_ionisation_energy_eV": 6.74, "bare_electron_affinity_eV": 4.6}, "film": {"formula": "ZrO2", "space_group": "P2_1/c", "lattice_lengths_A": [5.141, 5.22, 5.318], "face": "(11-1)", "cells_in_the_ending": 1, "outer_planes_before_relaxing": "O, O₂ at 0.5 Å, Zr₂O at 1.0 Å, Zr₂O at 1.4 Å", "on_the_relaxed_bare_face": "each element's outermost atom lies at a depth of 0.0 Å for O and 0.9 Å for Zr", "note": "The lattice lengths are the unstrained crystal's, and the bare levels the strained film's.", "hse06_gap_eV": 5.2, "r2scan_rvv10_gap_without_spin_orbit_coupling_eV": 4.13, "spin_orbit_coupling_included": true, "bare_ionisation_energy_eV": 7.79, "bare_electron_affinity_eV": 2.58}, "fit": "2 cells of ZrO₂(11-1) on 2 of K₂PdCl₆(100), with [101] along [011], in 92.5 Å² and 234 atoms; the film is strained by +3.9% and +0.1% in the plane and −1.2% along its normal", "values": {"valence_offset_eV": 0.82, "conduction_offset_eV": 3.88, "work_of_separation_J_per_m2": 0.5, "shortest_distance_across_A": 2.51, "interface_dipole_eV": 1.86, "alignment": "staggered (type II), with the lower conduction edge in K₂PdCl₆ and the higher valence edge in ZrO₂"}, "standard_errors": {}, "definitions": {"valence_offset_eV": "The film's valence edge less the substrate's.", "conduction_offset_eV": "The film's conduction edge less the substrate's.", "work_of_separation_J_per_m2": "The energy to part the interface into two relaxed slabs, with the film still strained.", "shortest_distance_across_A": "The shortest distance between an atom of the substrate and one of the film.", "interface_dipole_eV": "How far joining raises the film's levels against the substrate's, from where a common vacuum level puts them."}, "search": ["the learned potential PET-MAD, with D3's dispersion, relaxed 32 placings, and has a work of separation of 0.61 J/m² for this one", "K₂PdCl₆ ends, before relaxing and in one cell of its face, in KCl, PdCl₄ at 2.4 Å (the cut goes through a plane of K₂Cl₂, and leaves it partly filled, with KCl)", "ZrO₂ ends, before relaxing and in one cell of its face, in O, O₂ at 0.5 Å, Zr₂O at 1.0 Å, Zr₂O at 1.4 Å"], "other_endings": [], "bonding": "shortest distance across 2.51 Å (O–K, the film's atom first); contacts within 1.17 times their covalent radii and 0.7 Å of both atoms' shortest: O–K 3.2 per nm² at 2.51–2.79 Å, Zr–Cl 4.3 per nm² at 2.78–3.06 Å", "structure": {"cell_A": [[6.802, 0.0, 0.0], [0.0, 13.605, 0.0], [0.0, 0.0, 57.6]], "symbols": "K Cl Pd Cl Cl Cl Cl Cl K K Cl Pd Cl Cl Cl Cl Cl K K Cl Pd Cl Cl Cl Cl Cl K K Cl Pd Cl Cl Cl Cl Cl K K Cl Pd Cl Cl Cl Cl Cl K K Cl Pd Cl Cl Cl Cl Cl K K Cl Pd Cl Cl Cl Cl Cl K K Cl Pd Cl Cl Cl Cl Cl K K Cl Pd Cl Cl Cl Cl Cl K K Cl Pd Cl Cl Cl Cl Cl K O O O Zr O Zr Zr O Zr O O O O O O Zr O Zr Zr O Zr O O O O O O Zr O Zr Zr O Zr O O O O O O Zr O Zr Zr O Zr O O O O O O Zr O Zr Zr O Zr O O O O O O Zr O Zr Zr O Zr O O O O O O Zr O Zr Zr O Zr O O O O O O Zr O Zr Zr O Zr O O O O O O Zr O Zr Zr O Zr O O O O O O Zr O Zr Zr O Zr O O O O O O Zr O Zr Zr O Zr O O O O O O Zr O Zr Zr O Zr O O O", "substrate_atoms": 90, "positions_from_the_learned_potential_A": [[6.74, 3.4, 7.51], [6.78, 13.6, 7.06], [0.0, 13.6, 9.4], [5.15, 1.62, 9.45], [1.65, 5.16, 9.42], [5.16, 5.16, 9.46], [1.64, 1.64, 9.42], [0.02, 13.6, 11.72], [3.41, 13.6, 11.84], [0.0, 3.4, 11.92], [3.39, 3.4, 11.97], [3.4, 3.4, 14.3], [1.76, 5.04, 14.3], [5.04, 1.76, 14.3], [1.76, 1.76, 14.3], [5.04, 5.04, 14.3], [3.4, 3.4, 16.62], [-0.0, 3.4, 16.7], [3.4, -0.0, 16.7], [0.0, 0.0, 16.78], [0.0, 0.0, 19.11], [5.16, 1.64, 19.11], [1.64, 5.16, 19.11], [5.16, 5.16, 19.11], [1.64, 1.64, 19.11], [0.0, 0.0, 21.43], [3.4, -0.0, 21.51], [-0.0, 3.4, 21.51], [3.4, 3.4, 21.59], [3.4, 3.4, 23.92], [1.76, 5.04, 23.92], [5.04, 1.76, 23.92], [1.76, 1.76, 23.92], [5.04, 5.04, 23.92], [3.42, 3.36, 26.26], [6.78, 3.63, 26.13], [3.35, 0.1, 26.08], [1.66, 11.94, 28.06], [0.28, 13.07, 29.54], [0.52, 1.31, 28.12], [1.84, 5.22, 28.59], [5.37, 4.88, 28.86], [2.24, 0.21, 30.69], [0.28, 6.6, 31.1], [0.62, 3.19, 30.48], [6.74, 10.2, 7.51], [6.78, 6.8, 7.06], [0.0, 6.8, 9.4], [5.15, 8.42, 9.45], [1.65, 11.96, 9.42], [5.16, 11.96, 9.46], [1.64, 8.44, 9.42], [0.02, 6.8, 11.72], [3.41, 6.8, 11.84], [0.0, 10.2, 11.92], [3.39, 10.2, 11.97], [3.4, 10.2, 14.3], [1.76, 11.85, 14.3], [5.04, 8.56, 14.3], [1.76, 8.56, 14.3], [5.04, 11.85, 14.3], [3.4, 10.2, 16.62], [-0.0, 10.2, 16.7], [3.4, 6.8, 16.7], [-0.0, 6.8, 16.78], [-0.0, 6.8, 19.11], [5.16, 8.44, 19.11], [1.64, 11.96, 19.11], [5.16, 11.96, 19.11], [1.64, 8.44, 19.11], [-0.0, 6.8, 21.43], [3.4, 6.8, 21.51], [-0.0, 10.2, 21.51], [3.4, 10.2, 21.59], [3.4, 10.2, 23.92], [1.76, 11.85, 23.92], [5.04, 8.56, 23.92], [1.76, 8.56, 23.92], [5.04, 11.85, 23.92], [3.44, 10.18, 26.26], [6.72, 10.01, 26.27], [3.39, 6.82, 26.36], [6.67, 6.76, 26.47], [0.04, 6.69, 28.79], [5.04, 8.14, 28.92], [6.72, 11.08, 30.75], [5.26, 12.4, 28.25], [1.52, 8.48, 28.64], [5.65, 0.59, 31.06], [3.51, 10.53, 30.15], [5.02, 11.7, 50.54], [1.98, 12.62, 50.04], [6.8, 9.18, 49.97], [6.77, 11.69, 49.64], [6.58, 0.21, 49.61], [5.21, 7.82, 49.38], [1.83, 8.56, 49.11], [3.77, 9.47, 49.37], [3.6, 11.59, 49.1], [3.82, 0.22, 48.59], [1.63, 10.58, 48.45], [5.59, 11.5, 48.06], [4.97, 7.53, 47.43], [2.11, 8.31, 47.02], [3.36, 11.8, 46.86], [0.16, 7.33, 46.52], [6.7, 9.44, 46.37], [1.85, 10.42, 46.29], [5.36, 11.04, 46.09], [0.51, 12.01, 45.97], [3.64, 7.28, 45.83], [3.87, 9.59, 45.51], [5.08, 13.12, 45.37], [5.62, 7.17, 44.97], [1.65, 9.97, 44.28], [5.59, 10.82, 43.87], [3.41, 7.53, 43.73], [3.63, 9.87, 43.4], [3.37, 11.95, 43.25], [5.32, 12.88, 43.14], [2.04, 13.57, 42.98], [0.59, 7.7, 42.87], [0.32, 9.78, 42.71], [0.55, 12.12, 42.39], [5.17, 8.82, 42.24], [2.3, 9.68, 41.84], [5.14, 12.47, 41.15], [2.28, 13.33, 40.75], [0.09, 10.03, 40.6], [0.32, 12.37, 40.27], [3.45, 7.65, 40.12], [5.4, 8.58, 40.01], [2.13, 9.27, 39.85], [4.08, 10.2, 39.74], [3.81, 12.29, 39.59], [0.63, 7.82, 39.26], [1.85, 11.33, 39.11], [5.79, 12.18, 38.71], [5.23, 8.17, 38.02], [2.34, 9.02, 37.63], [3.58, 12.56, 37.48], [0.38, 8.07, 37.13], [0.13, 10.14, 37.01], [2.08, 11.1, 36.88], [5.6, 11.75, 36.68], [0.74, 12.71, 36.65], [3.89, 8.0, 36.47], [4.09, 10.33, 36.16], [5.34, 0.24, 35.94], [5.85, 7.81, 35.57], [1.88, 10.7, 34.93], [5.8, 11.55, 34.53], [3.63, 8.3, 34.41], [3.86, 10.56, 33.95], [3.7, 12.7, 33.62], [5.62, 13.59, 33.79], [5.64, 7.52, 33.57], [0.87, 8.38, 33.51], [0.66, 10.52, 33.3], [0.75, 12.86, 33.26], [5.45, 9.52, 32.97], [2.49, 10.41, 32.49], [1.62, 4.89, 50.54], [5.38, 5.82, 50.04], [3.4, 2.38, 49.97], [3.37, 4.88, 49.64], [3.17, 7.01, 49.61], [1.8, 1.02, 49.38], [5.23, 1.76, 49.11], [0.37, 2.66, 49.37], [0.2, 4.78, 49.1], [0.42, 7.02, 48.59], [5.03, 3.78, 48.45], [2.19, 4.69, 48.06], [1.57, 0.73, 47.43], [5.51, 1.51, 47.02], [6.76, 5.0, 46.86], [3.56, 0.53, 46.52], [3.3, 2.64, 46.37], [5.25, 3.62, 46.29], [1.96, 4.24, 46.09], [3.91, 5.21, 45.97], [0.24, 0.48, 45.83], [0.46, 2.79, 45.51], [1.68, 6.32, 45.37], [2.22, 0.37, 44.97], [5.05, 3.17, 44.28], [2.19, 4.02, 43.87], [0.01, 0.73, 43.73], [0.23, 3.06, 43.4], [6.77, 5.15, 43.25], [1.92, 6.08, 43.14], [5.44, 6.77, 42.98], [3.99, 0.9, 42.87], [3.73, 2.98, 42.71], [3.95, 5.32, 42.39], [1.77, 2.02, 42.24], [5.7, 2.87, 41.84], [1.74, 5.67, 41.15], [5.68, 6.52, 40.75], [3.5, 3.23, 40.6], [3.72, 5.57, 40.27], [0.05, 0.85, 40.12], [2.0, 1.78, 40.01], [5.53, 2.47, 39.85], [0.67, 3.4, 39.74], [0.41, 5.48, 39.59], [4.03, 1.02, 39.26], [5.25, 4.52, 39.11], [2.39, 5.38, 38.71], [1.83, 1.37, 38.02], [5.75, 2.2, 37.63], [0.18, 5.74, 37.49], [3.79, 1.26, 37.13], [3.52, 3.33, 37.04], [5.47, 4.29, 36.91], [2.19, 4.93, 36.7], [4.15, 5.9, 36.65], [0.49, 1.19, 36.44], [0.67, 3.53, 36.16], [1.94, 7.03, 35.98], [2.46, 1.02, 35.55], [5.24, 3.86, 34.95], [2.42, 4.75, 34.57], [0.23, 1.54, 34.36], [0.45, 3.76, 33.97], [0.25, 5.88, 33.82], [2.18, 6.81, 33.88], [2.26, 0.72, 33.53], [4.24, 1.61, 33.47], [4.06, 3.73, 33.35], [4.03, 6.12, 33.05], [2.04, 2.82, 32.9], [5.85, 3.69, 32.5]], "relaxed_positions_A": [[6.74, 3.4, 7.51], [6.78, 13.6, 7.06], [0.0, 13.6, 9.4], [5.15, 1.62, 9.45], [1.65, 5.16, 9.42], [5.16, 5.16, 9.46], [1.64, 1.64, 9.42], [0.02, 13.6, 11.72], [3.41, 13.6, 11.84], [0.0, 3.4, 11.92], [3.39, 3.4, 11.97], [3.4, 3.4, 14.3], [1.76, 5.04, 14.3], [5.04, 1.76, 14.3], [1.76, 1.76, 14.3], [5.04, 5.04, 14.3], [3.4, 3.4, 16.62], [0.0, 3.4, 16.7], [3.4, 0.0, 16.7], [0.0, 0.0, 16.78], [0.0, 0.0, 19.11], [5.16, 1.64, 19.11], [1.64, 5.16, 19.11], [5.16, 5.16, 19.11], [1.64, 1.64, 19.11], [0.0, 0.0, 21.43], [3.4, 0.0, 21.51], [0.0, 3.4, 21.51], [3.4, 3.4, 21.59], [3.4, 3.4, 23.92], [1.76, 5.04, 23.92], [5.04, 1.76, 23.92], [1.76, 1.76, 23.92], [5.04, 5.04, 23.92], [3.42, 3.37, 26.24], [6.8, 3.67, 26.18], [3.3, 0.11, 26.16], [1.63, 11.91, 28.06], [0.25, 13.07, 29.52], [0.51, 1.31, 28.09], [1.83, 5.2, 28.55], [5.35, 4.88, 28.75], [2.19, 0.18, 30.66], [0.22, 6.52, 31.06], [0.62, 3.19, 30.52], [6.74, 10.2, 7.51], [6.78, 6.8, 7.06], [0.0, 6.8, 9.4], [5.15, 8.42, 9.45], [1.65, 11.96, 9.42], [5.16, 11.96, 9.46], [1.64, 8.44, 9.42], [0.02, 6.8, 11.72], [3.41, 6.8, 11.84], [0.0, 10.2, 11.92], [3.39, 10.2, 11.97], [3.4, 10.2, 14.3], [1.76, 11.85, 14.3], [5.04, 8.56, 14.3], [1.76, 8.56, 14.3], [5.04, 11.85, 14.3], [3.4, 10.2, 16.62], [0.0, 10.2, 16.7], [3.4, 6.8, 16.7], [0.0, 6.8, 16.78], [0.0, 6.8, 19.11], [5.16, 8.44, 19.11], [1.64, 11.96, 19.11], [5.16, 11.96, 19.11], [1.64, 8.44, 19.11], [0.0, 6.8, 21.43], [3.4, 6.8, 21.51], [0.0, 10.2, 21.51], [3.4, 10.2, 21.59], [3.4, 10.2, 23.92], [1.76, 11.85, 23.92], [5.04, 8.56, 23.92], [1.76, 8.56, 23.92], [5.04, 11.85, 23.92], [3.43, 10.16, 26.24], [6.69, 9.98, 26.36], [3.41, 6.84, 26.42], [6.7, 6.79, 26.39], [0.04, 6.68, 28.75], [5.05, 8.16, 28.88], [6.65, 11.12, 30.74], [5.23, 12.4, 28.23], [1.52, 8.47, 28.68], [5.64, 0.62, 31.02], [3.51, 10.55, 30.2], [5.03, 11.69, 50.54], [1.99, 12.62, 50.05], [6.81, 9.18, 49.98], [6.78, 11.69, 49.65], [6.58, 0.2, 49.62], [5.21, 7.82, 49.39], [1.84, 8.56, 49.11], [3.78, 9.47, 49.38], [3.61, 11.58, 49.11], [3.83, 0.22, 48.59], [1.64, 10.58, 48.46], [5.6, 11.49, 48.07], [4.98, 7.53, 47.43], [2.12, 8.31, 47.03], [3.37, 11.8, 46.86], [0.16, 7.33, 46.52], [6.7, 9.44, 46.38], [1.86, 10.42, 46.29], [5.37, 11.04, 46.09], [0.52, 12.01, 45.97], [3.65, 7.28, 45.83], [3.87, 9.59, 45.51], [5.09, 13.12, 45.38], [5.63, 7.17, 44.97], [1.66, 9.97, 44.28], [5.6, 10.82, 43.88], [3.42, 7.53, 43.73], [3.64, 9.87, 43.41], [3.38, 11.95, 43.25], [5.33, 12.88, 43.14], [2.05, 13.57, 42.98], [0.6, 7.7, 42.87], [0.33, 9.78, 42.72], [0.55, 12.12, 42.4], [5.18, 8.82, 42.25], [2.31, 9.68, 41.84], [5.15, 12.47, 41.16], [2.29, 13.33, 40.75], [0.1, 10.03, 40.6], [0.33, 12.37, 40.28], [3.46, 7.65, 40.13], [5.41, 8.58, 40.01], [2.14, 9.27, 39.85], [4.08, 10.2, 39.75], [3.82, 12.29, 39.59], [0.64, 7.82, 39.27], [1.86, 11.33, 39.12], [5.8, 12.18, 38.71], [5.24, 8.17, 38.03], [2.35, 9.01, 37.63], [3.59, 12.56, 37.47], [0.4, 8.07, 37.16], [0.13, 10.14, 37.01], [2.08, 11.11, 36.91], [5.61, 11.74, 36.7], [0.75, 12.71, 36.64], [3.9, 8.01, 36.48], [4.09, 10.33, 36.17], [5.35, 0.24, 35.94], [5.87, 7.82, 35.57], [1.88, 10.69, 34.94], [5.79, 11.55, 34.54], [3.64, 8.32, 34.4], [3.86, 10.57, 33.96], [3.7, 12.7, 33.63], [5.63, 13.6, 33.82], [5.64, 7.54, 33.59], [0.87, 8.38, 33.47], [0.67, 10.53, 33.33], [0.74, 12.88, 33.24], [5.45, 9.53, 32.94], [2.49, 10.44, 32.49], [1.63, 4.89, 50.54], [5.39, 5.82, 50.05], [3.41, 2.38, 49.98], [3.38, 4.88, 49.65], [3.18, 7.01, 49.62], [1.81, 1.02, 49.39], [5.24, 1.76, 49.11], [0.38, 2.66, 49.38], [0.21, 4.78, 49.11], [0.42, 7.02, 48.59], [5.04, 3.78, 48.46], [2.19, 4.69, 48.07], [1.58, 0.73, 47.43], [5.52, 1.5, 47.03], [6.77, 5.0, 46.86], [3.57, 0.53, 46.52], [3.3, 2.64, 46.38], [5.26, 3.62, 46.29], [1.97, 4.23, 46.09], [3.92, 5.21, 45.97], [0.25, 0.47, 45.83], [0.47, 2.79, 45.51], [1.69, 6.32, 45.38], [2.23, 0.37, 44.97], [5.06, 3.17, 44.28], [2.2, 4.02, 43.88], [0.02, 0.73, 43.73], [0.24, 3.06, 43.41], [6.78, 5.15, 43.25], [1.93, 6.08, 43.14], [5.45, 6.77, 42.98], [4.0, 0.89, 42.87], [3.73, 2.98, 42.72], [3.96, 5.32, 42.4], [1.77, 2.02, 42.25], [5.71, 2.87, 41.84], [1.75, 5.67, 41.16], [5.69, 6.52, 40.75], [3.5, 3.23, 40.6], [3.73, 5.57, 40.28], [0.06, 0.85, 40.13], [2.01, 1.78, 40.01], [5.54, 2.47, 39.85], [0.68, 3.4, 39.75], [0.42, 5.48, 39.59], [4.04, 1.02, 39.27], [5.26, 4.52, 39.12], [2.4, 5.38, 38.71], [1.83, 1.37, 38.03], [5.75, 2.2, 37.63], [0.18, 5.75, 37.48], [3.8, 1.26, 37.15], [3.53, 3.33, 37.03], [5.48, 4.3, 36.92], [2.21, 4.93, 36.72], [4.16, 5.9, 36.64], [0.5, 1.2, 36.46], [0.68, 3.53, 36.17], [1.95, 7.04, 35.98], [2.48, 1.03, 35.55], [5.25, 3.86, 34.95], [2.4, 4.76, 34.57], [0.24, 1.55, 34.37], [0.45, 3.76, 33.98], [0.26, 5.89, 33.75], [2.2, 6.82, 33.89], [2.26, 0.73, 33.56], [4.25, 1.6, 33.41], [4.06, 3.74, 33.36], [4.03, 6.12, 33.06], [2.04, 2.81, 32.89], [5.85, 3.7, 32.49]], "largest_force_eV_per_A": 0.057}, "notes_on_the_results": {"warnings": ["K₂PdCl₆'s bare levels, and so the dipole, are those of its partly filled plane, and may be far from a real surface's. So may the line-up, where the crystals hardly bond.", "The joined cell has rearranged, moving an atom of K in K₂PdCl₆ by 3.4 Å, and another search could end elsewhere."]}, "run_times": ["structure search with the learned potential PET-MAD and D3 (234 atoms): 883 s on 16 vCPUs (AMD EPYC).", "r²SCAN+rVV10 potentials and edges of a bulk crystal in our DFT code, 2 runs (9 to 12 atoms): 6 s each on 16 vCPUs (AMD EPYC).", "HSE06 band edges of a bulk crystal in our DFT code, 2 runs (9 to 12 atoms): 7 to 10 s each on 16 vCPUs (AMD EPYC).", "r²SCAN+rVV10 relaxation of a slab in our DFT code, 3 runs (90 to 234 atoms): 329 to 1,706 s each on 16 vCPUs (Intel Xeon).", "r²SCAN+rVV10 single point of a slab in our DFT code, 3 runs (90 to 234 atoms): 80 to 460 s each on 16 vCPUs (Intel Xeon)."]}